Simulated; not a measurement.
{"property": "ideal strength in uniaxial strain", "host": "NbAl3", "host_structure": "D0₂₂", "load": "uniaxial strain normal to (1 1 0)", "series": ["Ideal strengths of D0₂₂ NbAl3", "The ideal strength of D0₂₂ crystals in uniaxial strain normal to (1 1 0)"], "definition": "The crystal is stretched along z, the normal to (1 1 0), with that plane's lattice held, as in a film on a rigid substrate. Its atoms relax, and its planes may slide. The x axis is along [0 0 1]. The ideal strength is the first peak of the true stress against the engineering strain, along a path that keeps the cell's periodicity and the symmetry that the load leaves. It is an upper bound for a crystal with no defects, and real ones usually fail far below it.", "method": "r²SCAN, PBEsol and RPBE each relaxed the crystal and followed its own path, in VASP 6.6.1 (a patched build), in a cell of 4 atoms with 3,087 k-points and Methfessel–Paxton smearing of 0.2 eV. All values are from plane waves to 600 eV and the PAW datasets Nb_sv_GW and Al. Stresses were corrected for the basis's Pulay stress. An optimiser of ours relaxed whatever the load's symmetry leaves free, until what was left should change the stress by about 1% or 0.02 GPa, though a point, even the peak, can be some 6% high where the crystal is about to give way. A fall of under 2% or 0.12 GPa isn't counted as a peak. The peak is the highest calculated point, so its strain can be off by half a step, and its stress can be about 2% low. The runs had no spin, and at the highest stress a start from parallel moments found no lower state. r²SCAN's path was tested near its highest stress, and further back if it was unstable there. The test took the phonons by finite displacements (Phonopy), at the 8 wavevectors of a supercell of 32 atoms with 128 k-points, and long waves in every direction from the elastic constants under that stress. It misses instabilities at other wavevectors, and any that has healed by that strain. Wavevectors are in the conventional cell's reciprocal vectors. There is no spin–orbit coupling, zero-point motion or temperature.", "known_errors": "Values of this sort haven't been checked against measurements. In a sample of cases, a finer k-mesh with less smearing moved most peaks by under 1%, but several metals' by up to 7%. Where a curve pauses, the mesh can also decide whether that pause counts as the first peak, and so change the value severalfold. Single points in a second code, our DFT code, on the same structures gave most peak stresses within 2%, and all over 1 GPa within 6%. A metal's first slope is less certain than its peak. ", "peak_stress_GPa": {"r2SCAN": 28.3, "PBEsol": 27.2, "RPBE": 24.4}, "agreement": "The methods span 3.9 GPa, or 15% of their mean size.", "strain_at_the_peak_percent": {"r2SCAN": 21.0, "PBEsol": 21.0, "RPBE": 21.0}, "how_the_path_ends": {"r2SCAN, PBEsol and RPBE": "The stress passes through a smooth peak."}, "earlier_instability": "In r²SCAN no tested phonon or long wave is clearly unstable at a strain of 18.0%, where the stress is 98% of its highest.", "peak_stress_over_modulus_under_this_load_r2SCAN": 0.085, "unstrained_crystal": {"space_group": "I4/mmm (139)", "conventional_cell_to_which_the_indices_refer": {"r2SCAN": {"a_ang": 3.832, "c_ang": 8.572}, "PBEsol": {"a_ang": 3.825, "c_ang": 8.571}, "RPBE": {"a_ang": 3.874, "c_ang": 8.68}}, "modulus_under_this_load_from_the_elastic_constants_r2SCAN_GPa": 333, "the_same_from_a_parabola_through_the_path's_first_three_points_r2SCAN_GPa": 331, "structure_r2SCAN": {"cell_ang": [[4.286, -2.71, 0.0], [4.286, 2.71, 0.0], [-4.286, 0.0, 2.71]], "atoms_ang": ["Nb 0.000 0.000 0.000", "Al 4.286 0.000 0.000", "Al 2.143 -1.355 1.355", "Al 2.143 1.355 1.355"]}}, "path_r2SCAN": {"columns": ["strain_percent", "stress_GPa", "energy_meV_per_atom", "volume_change_percent", "the_Nb–Al_bond_that_stretches_most_ang"], "rows": ["0.0 | 0.01 | 0.0 | 0.0 | 2.71", "1.2 | 3.8 | 2.3 | 1.2 | 2.742", "3.0 | 8.76 | 13.5 | 3.0 | 2.791", "6.0 | 15.4 | 49.6 | 6.0 | 2.872", "9.0 | 20.3 | 102.6 | 9.0 | 2.954", "12.0 | 23.8 | 167.9 | 12.0 | 3.035", "15.0 | 26.2 | 241.8 | 15.0 | 3.116", "18.0 | 27.6 | 321.3 | 18.0 | 3.197", "21.0 | 28.3 | 404.0 | 21.0 | 3.279", "24.0 | 28.3 | 487.7 | 24.0 | 3.36", "27.0 | 27.7 | 570.4 | 27.0 | 3.441"]}, "tests_of_stability_r2SCAN": {"columns": ["strain_percent", "lowest_phonon", "stiffness_of_the_softest_long_wave_GPa"], "rows": ["18.0 | 1.69 THz at q = (0.5, -0.5, 0) | 25.6"]}, "path_PBEsol_strain_percent_and_stress_GPa": "0.0 0.0; 1.2 3.68; 3.0 8.48; 6.0 14.9; 9.0 19.5; 12.0 22.9; 15.0 25.2; 18.0 26.6; 21.0 27.2; 24.0 27.2; 27.0 26.6", "path_RPBE_strain_percent_and_stress_GPa": "0.0 0.0; 1.2 3.35; 3.0 7.72; 6.0 13.5; 9.0 17.7; 12.0 20.7; 15.0 22.7; 18.0 23.9; 21.0 24.4; 24.0 24.3; 27.0 23.7", "at_the_highest_stress_r2SCAN": {"space_group": "Fmmm (69)", "stresses_xx_yy_zz_yz_xz_xy_GPa_tension_positive": [7.48, 5.18, 28.3, 0.0, 0.0, 0.0], "bonds_in_the_cell_with_their_lengths_unstrained_and_here_ang": ["2 Nb–Al: 2.71 to 3.28", "2 Al–Al: 2.71 to 3.28", "8 Nb–Al: 2.87 to 3.02", "8 Al–Al: 2.87 to 3.02", "2 Nb–Al: 2.71 to 2.71", "2 Al–Al: 2.71 to 2.71"], "structure": {"cell_ang": [[4.286, -2.71, 0.0], [4.286, 2.71, 0.0], [-4.286, 0.0, 3.279]], "atoms_ang": ["Nb 0.000 0.000 0.000", "Al 4.286 0.000 0.000", "Al 2.143 -1.355 1.639", "Al 2.143 1.355 1.639"]}}, "run_times": ["r²SCAN relaxation of the crystal, in VASP (4 atoms): 722 s on 16 vCPUs (Intel Xeon).", "r²SCAN relaxations along the path, in VASP, 2 runs (4 atoms): 459 to 1,345 s each on 16 vCPUs (AMD EPYC).", "r²SCAN single point at the peak, and a trial of moments, in VASP (4 atoms): 587 s on 16 vCPUs (Intel Xeon).", "r²SCAN phonons and stiffness of the unstrained crystal, in VASP (32 atoms): 5,126 s on 32 vCPUs (AMD EPYC).", "r²SCAN phonons and stiffness of the strained crystal, in VASP (32 atoms): 5,519 s on 32 vCPUs (Intel Xeon).", "PBEsol relaxation of the crystal, in VASP (4 atoms): 96 s on 16 vCPUs (AMD EPYC).", "PBEsol relaxations along the path, in VASP (4 atoms): 530 s on 16 vCPUs (AMD EPYC).", "RPBE relaxation of the crystal, in VASP (4 atoms): 73 s on 16 vCPUs (AMD EPYC).", "RPBE relaxations along the path, in VASP (4 atoms): 416 s on 16 vCPUs (Intel Xeon)."]}